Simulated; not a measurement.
{"subject": "Diffusion of the Al interstitial along the coincidence interface of Al3Sc(111) with Ta-terminated WC-type TaN(0001)", "series": ["Interstitials diffusing along the coincidence interface of Al3Sc(111) with Ta-terminated WC-type TaN(0001), in which the moving element changes", "Diffusion of the Al interstitial along interfaces of Al3Sc (L12), in which the liner or cap changes"], "method": "Plane-wave PAW r²SCAN, at a cutoff of 510 eV, with no spin–orbit coupling, zero-point energy, tunnelling or entropy. The periodic cell has 156 sites and one defect, 10.0 Å from its images. Its size is fixed, as are the atoms at its second interface, 14.3 Å away through the Al3Sc and 11.1 Å on the other side. The perfect crystal's cell has 108 sites, and meshes that are about as dense. A learned potential proposed the defect's forms and the hops between them, some of several atoms at once, from 4.5 Å into the Al3Sc, where heights are negative, to 1.0 Å beyond the interface. An optimiser of ours then relaxed on r²SCAN's forces the forms that might be lowest, and the forms and saddles of the lowest routes, aiming at 0.03 eV/Å, on 4 k-points and with a Gaussian smearing of 0.25 eV. Those runs had no spin. Each relaxed hop was traced from end to end, in steps that move no atom by more than about 1 Å, so a short one may have no points but its ends and its top. No frequencies were calculated. Each energy is a single point on 27 k-points, with a search for lower electronic states, extrapolated from a smearing of 0.15 eV. There the program solves a few k-points and interpolates to the rest, and the search's trials take a coarser mesh. The other methods are such single points on r²SCAN's deciding structures, on 27 k-points, scaled to their own volume of Al3Sc: PBEsol (480 eV, lengths × 0.9961) and RPBE (480 eV, lengths × 1.0128). Lengths, charges and moments are r²SCAN's. A route is a chain of hops that carries the defect on without end, at least partly along the named direction, and its migration barrier is its highest point over that defect's lowest form. Forms with Al on the other element's site, beside an extra atom of that, were sought too, and a barrier counts from one if it's lowest. Hops to them weren't sought systematically, though any that turned up count, and that atom wasn't followed away. The clean interface has the crystal's composition, and a strongly bound defect may mean that a real one doesn't. Each migration barrier counts from the lowest state in its own cell, so where the interface binds the mover it can have a higher one than the crystal and still carry more.", "known_errors": "In random cases without a gap, a second search, twice as hard and on another potential, changed the easiest direction's value by 0.03 eV on average (2% of the mean value), and by over 0.1 eV in 4 of 32, and the other direction's by 0.02 eV on average (1% of the mean value), and by over 0.1 eV in 3 of 32. In tests, mostly of metals' grain boundaries, a new search in a cell of about twice the area changed the easiest direction's value by 0.15 eV on average (8% of the mean value), and by over 0.1 eV in 7 of 12, and the other direction's by 0.13 eV on average (6% of the mean value), and by over 0.1 eV in 3 of 11. One ordered boundary or interface at 0 K isn't a real one, which is more disordered and has many routes.", "lab_check": "This sort missed its lab check, of activation energies along wires' interfaces. Differences between liners or caps were off by 0.39 eV, or 128% of their measured size. Real liners and caps are often amorphous, and ours are crystals.", "clean_interface": {"method": "r²SCAN", "surface_cells_of_wire_and_partner": [1, 4], "angle_between_their_shortest_lattice_vectors_deg": 0.0, "wire_strain_percent": 0, "partner_principal_strains_percent": [-1.6, -1.6], "wire_thickness_A": 14.3, "partner_thickness_A": 11.1, "wire_atoms_in_a_full_layer": 12, "wire_atoms_added_at_the_interface": 0, "wires_outer_layers": [{"atoms": 12, "spacing_from_the_partners_first_layer_A": 2.37}], "pairs_across_the_interface": {"Al-N": {"shortest_A": 3.78}, "Al-Ta": {"shortest_A": 2.82, "within_3.49_A": {"pairs_per_nm2": 31.1, "mean_A": 2.85}}, "Sc-N": {"shortest_A": 4.02}, "Sc-Ta": {"shortest_A": 3.06, "within_4.08_A": {"pairs_per_nm2": 10.4, "mean_A": 3.06}}}, "work_of_separation_J_m2": 4.36, "work_of_parting_one_layer_within_the_wire_J_m2": 2.73, "found_by": "learned potentials' searches over translations and the number of the wire's formula units, with the lowest forms relaxed in r²SCAN. The orientation and termination were chosen, and the interface was kept sharp."}, "in_the_perfect_crystal": [{"defect": "the Al interstitial", "searched": {"PET-MAD": {"starts": 114, "forms": 3, "paths": 89}, "r²SCAN": {"forms": 3, "paths": 1, "further_tops_looked_at": 4}}, "forms": [{"form": "A", "atoms_between_sites": ["Al"], "Al_atom_farthest_off_a_site": {"neighbours_A": {"Al": [2.51, 2.53, 2.53, 2.53, 2.53, 2.53]}, "next_atom_beyond_those_A": 3.45, "Voronoi_volume_A3": 15.5, "from_the_nearest_Al_site_A": 2.01}, "host_atoms_well_off_their_sites": 1, "over_the_lowest_form_eV": {"r²SCAN": 0.0}}, {"form": "B", "atoms_between_sites": ["Al", "Al"], "Al_atom_farthest_off_a_site": {"neighbours_A": {"Al": [2.42, 2.52, 2.52, 2.52, 2.52, 2.87], "Sc": [3.02, 3.02, 3.02, 3.02]}, "next_atom_beyond_those_A": 4.1, "Voronoi_volume_A3": 14.9, "from_the_nearest_Al_site_A": 1.23}, "host_atoms_well_off_their_sites": 2, "over_the_lowest_form_eV": {"r²SCAN": 0.07}}, {"form": "C", "atoms_between_sites": ["Al", "Al"], "Al_atom_farthest_off_a_site": {"neighbours_A": {"Al": [2.18, 2.55, 2.56, 2.65, 2.65], "Sc": [2.35]}, "next_atom_beyond_those_A": 2.87, "Voronoi_volume_A3": 14.4, "from_the_nearest_Al_site_A": 1.09, "Bader_charge_e": -0.71}, "host_atoms_well_off_their_sites": 2, "over_the_lowest_form_eV": {"r²SCAN": 2.85}}], "main_hops": [{"hop": 1, "between_forms": ["B", "A"], "atoms_that_move_A": [["Al", 0.82]], "Al_at_the_top": {"neighbours_A": {"Al": [2.42, 2.52, 2.52, 2.52, 2.52, 2.87], "Sc": [3.02, 3.02, 3.02, 3.02]}, "next_atom_beyond_those_A": 4.1, "Voronoi_volume_A3": 14.9}, "top": "Its higher end, as no barrier was found between the two.", "top_over_its_two_ends_eV": {"r²SCAN": [0.0, 0.07]}, "top_over_the_lowest_form_eV": {"r²SCAN": 0.07}}], "lowest_route_in_any_direction": {"hops_in_a_repeat": 2, "repeat_A": 4.09, "highest_hop": 1, "migration_barrier_eV": {"r²SCAN": 0.07, "PBEsol": 0.04, "RPBE": 0.05}}}], "at_the_interface": [{"defect": "the Al interstitial", "searched": {"PET-MAD": {"starts": 246, "forms": 10, "paths": 28}, "r²SCAN": {"forms": 6, "paths": 3, "further_tops_looked_at": 2}}, "forms": [{"form": "A", "atoms_between_sites": ["Al"], "Al_atom_farthest_off_a_site": {"height_A": -2.64, "neighbours_A": {"Al": [2.51, 2.51, 2.51, 2.59, 2.59, 2.59]}, "next_atom_beyond_those_A": 3.33, "Voronoi_volume_A3": 15.7, "from_the_nearest_Al_site_A": 1.92}, "host_atoms_well_off_their_sites": 1, "over_the_lowest_form_eV": {"r²SCAN": 0.0}}, {"form": "B", "atoms_between_sites": ["Al"], "Al_atom_farthest_off_a_site": {"height_A": -4.49, "neighbours_A": {"Al": [2.52, 2.52, 2.53, 2.58, 2.59, 2.59]}, "next_atom_beyond_those_A": 3.03, "Voronoi_volume_A3": 15.6, "from_the_nearest_Al_site_A": 1.88}, "host_atoms_well_off_their_sites": 1, "over_the_lowest_form_eV": {"r²SCAN": 0.35}}, {"form": "C", "atoms_between_sites": ["Al", "Al", "Al"], "Al_atom_farthest_off_a_site": {"height_A": -0.77, "neighbours_A": {"Al": [2.37, 2.37, 2.37], "Ta": [2.61, 2.62, 2.62], "Sc": [2.81]}, "next_atom_beyond_those_A": 3.27, "Voronoi_volume_A3": 14.3, "from_the_nearest_Al_site_A": 1.66}, "host_atoms_well_off_their_sites": 1, "over_the_lowest_form_eV": {"r²SCAN": 0.9}}, {"form": "D", "antisites": ["Al on Sc", "Sc on Al"], "atoms_between_sites": ["Al", "Al"], "Al_atom_farthest_off_a_site": {"height_A": -1.04, "neighbours_A": {"Ta": [2.78, 2.83, 2.83], "Al": [2.86, 2.86, 2.86, 2.86, 2.87, 2.87, 2.9, 2.9], "Sc": [2.87]}, "next_atom_beyond_those_A": 3.73, "Voronoi_volume_A3": 16.5, "from_the_nearest_Al_site_A": 2.87}, "host_atoms_well_off_their_sites": 4, "over_the_lowest_form_eV": {"r²SCAN": 2.52}}, {"form": "E", "antisites": ["Al on Sc"], "atoms_between_sites": ["Al", "Al", "Al", "Sc"], "Al_atom_farthest_off_a_site": {"height_A": -1.31, "neighbours_A": {"Al": [2.91, 2.91, 2.91, 2.91, 2.91, 2.91, 2.91, 2.92, 2.92], "Ta": [3.01, 3.01, 3.01], "Sc": [3.19]}, "next_atom_beyond_those_A": 3.96, "Voronoi_volume_A3": 18.0, "from_the_nearest_Al_site_A": 2.87}, "host_atoms_well_off_their_sites": 2, "over_the_lowest_form_eV": {"r²SCAN": 2.88}}], "main_hops": [{"hop": 1, "between_forms": ["A", "B"], "atoms_that_move_A": [["Al", 1.34], ["Al", 1.3]], "Al_at_the_top": {"height_A": -4.49, "neighbours_A": {"Al": [2.52, 2.52, 2.53, 2.58, 2.59, 2.59]}, "next_atom_beyond_those_A": 3.03, "Voronoi_volume_A3": 15.6}, "top": "Its higher end, as no barrier was found between the two.", "top_over_its_two_ends_eV": {"r²SCAN": [0.35, 0.0]}, "top_over_the_lowest_form_eV": {"r²SCAN": 0.35}}], "lowest_route_along_[10-1]": {"hops_in_a_repeat": 2, "repeat_A": {"[10-1]": 2.89, "[-12-1]": 5.01}, "highest_hop": 1, "migration_barrier_eV": {"r²SCAN": 0.35, "PBEsol": 0.32, "RPBE": 0.3}}, "lowest_route_along_[-12-1]": {"hops_in_a_repeat": 2, "repeat_A": {"[10-1]": 2.89, "[-12-1]": 5.01}, "highest_hop": 1, "migration_barrier_eV": {"r²SCAN": 0.35, "PBEsol": 0.32, "RPBE": 0.3}}}], "result": {"in the perfect crystal": {"migration_barrier_eV": {"r²SCAN": 0.07, "PBEsol": 0.04, "RPBE": 0.05}}, "along [10-1]": {"migration_barrier_eV": {"r²SCAN": 0.35, "PBEsol": 0.32, "RPBE": 0.3}}, "along [-12-1]": {"migration_barrier_eV": {"r²SCAN": 0.35, "PBEsol": 0.32, "RPBE": 0.3}}, "segregation_energy_eV_negative_if_bound": {"r²SCAN": -1.05, "PBEsol": -0.98, "RPBE": -0.94}, "easiest_top_over_the_lowest_state_in_the_perfect_crystal_eV": {"r²SCAN": -0.7, "PBEsol": -0.66, "RPBE": -0.64}, "easiest_direction_less_the_perfect_crystal_eV": {"r²SCAN": 0.28, "PBEsol": 0.28, "RPBE": 0.25}, "agreement": "The methods agree on the sign. In r²SCAN, PBEsol and RPBE the migration barrier is higher along the interface. They span 0.03 eV, or 11% of the largest.", "with_the_segregation_energy_counted": {"about": "That difference plus the segregation energy is the change in the activation energy of the flux that this defect carries, while it's dilute and in equilibrium with the perfect crystal. A strongly bound one soon fills its sites, and then gains less. Another defect may carry more.", "easiest_direction_less_the_perfect_crystal_eV": {"r²SCAN": -0.77, "PBEsol": -0.7, "RPBE": -0.7}, "agreement": "The methods agree on the sign. In r²SCAN, PBEsol and RPBE that flux has a lower activation energy along the interface. They span 0.07 eV, or 9% of the largest."}, "log10_rates": {"about": "The common logarithm of (kT/h) exp(−E/kT), per second, with that migration barrier as E. The prefactor is assumed, and entropies and correlation are left out, so it may be off by a few powers of ten. It's for a defect that is already there.", "at_100_C": {"easiest direction": {"r²SCAN": 8.2, "PBEsol": 8.6, "RPBE": 8.8, "spread": 0.6}, "perfect crystal": {"r²SCAN": 11.9, "PBEsol": 12.4, "RPBE": 12.2, "spread": 0.5}}, "at_400_C": {"easiest direction": {"r²SCAN": 10.5, "PBEsol": 10.8, "RPBE": 10.9, "spread": 0.4}, "perfect crystal": {"r²SCAN": 12.6, "PBEsol": 12.8, "RPBE": 12.8, "spread": 0.2}}}}, "structures": {"of": "the Al interstitial, at the interface, relaxed in r²SCAN", "cell_A": [[8.6688, 5.0049, 0.0], [-8.6688, 5.0049, 0.0], [-2.8896, 1.6683, 25.4146]], "interface_at_z_A": 12.71, "symbols": "Sc N N N N Ta Ta Ta Ta Sc N N N N Ta Ta Ta Ta Sc N N N N Ta Ta Ta Ta Al Al Al Al Al Al Al Al Al Sc Sc Sc Sc Sc Ta Ta Ta Ta N N N N Ta Ta Ta Ta N N N N Ta Ta Ta Ta Sc Sc Sc Sc Sc Ta Ta Ta Ta N N N N Ta Ta Ta Ta N N N N Ta Ta Ta Ta Sc Sc Sc Sc Sc Ta Ta Ta Ta N N N N Ta Ta Ta Ta N N N N Ta Ta Ta Ta Al Al Al Al Al Al Al Al Al Al Al Al Al Al Al Al Al Al Al Al Al Al Al Al Al Al Al Al Al Al Al Al Al Al Al Al Al Al Al Al Al Al Al Al Al Al", "lowest_form_A": [[1.45, 2.5, 25.11], [1.45, 2.5, 21.14], [-2.9, 5.01, 21.14], [-1.44, 2.5, 21.14], [0.01, 5.01, 21.14], [-0.0, 3.34, 22.6], [-4.33, 5.84, 22.64], [-2.89, 3.34, 22.6], [-1.44, 5.84, 22.6], [-1.44, 7.51, 25.11], [-1.44, 7.51, 21.14], [-5.78, 10.02, 21.14], [-4.33, 7.5, 21.14], [-2.88, 10.02, 21.14], [-2.89, 8.35, 22.6], [-7.22, 10.85, 22.64], [-5.78, 8.35, 22.6], [-4.33, 10.84, 22.6], [4.34, 7.51, 25.11], [4.34, 7.51, 21.14], [-0.0, 10.02, 21.14], [1.45, 7.5, 21.14], [2.9, 10.02, 21.14], [2.89, 8.35, 22.6], [-1.44, 10.85, 22.64], [0.0, 8.35, 22.6], [1.45, 10.84, 22.6], [-2.83, 4.97, 24.92], [-1.44, 2.57, 24.92], [-0.06, 4.97, 24.92], [-5.72, 9.98, 24.92], [-4.33, 7.58, 24.92], [-2.94, 9.98, 24.92], [0.06, 9.98, 24.92], [1.45, 7.58, 24.92], [2.84, 9.98, 24.92], [-1.44, 4.18, 1.93], [1.44, 2.51, 4.28], [4.34, 0.84, 6.74], [-1.53, 4.22, 9.08], [1.51, 2.46, 11.3], [-0.01, 3.34, 13.91], [-4.33, 5.84, 13.83], [-2.89, 3.32, 13.94], [-1.43, 5.86, 13.94], [1.44, 2.51, 15.39], [-2.89, 5.01, 15.36], [-1.44, 2.5, 15.37], [0.01, 5.01, 15.37], [0.0, 3.34, 16.81], [-4.33, 5.84, 16.8], [-2.89, 3.34, 16.81], [-1.44, 5.84, 16.81], [1.45, 2.51, 18.26], [-2.89, 5.01, 18.26], [-1.44, 2.5, 18.26], [0.0, 5.01, 18.26], [0.0, 3.34, 19.71], [-4.33, 5.84, 19.71], [-2.89, 3.34, 19.71], [-1.44, 5.84, 19.71], [-4.33, 9.18, 1.93], [-1.43, 7.52, 4.28], [1.45, 5.84, 6.65], [-4.33, 9.07, 9.08], [-1.51, 7.47, 11.3], [-2.87, 8.35, 13.94], [-7.22, 10.85, 13.86], [-5.8, 8.35, 13.94], [-4.33, 10.84, 13.91], [-1.44, 7.52, 15.39], [-5.78, 10.02, 15.37], [-4.33, 7.51, 15.36], [-2.88, 10.02, 15.37], [-2.89, 8.34, 16.81], [-7.22, 10.85, 16.81], [-5.78, 8.34, 16.81], [-4.33, 10.85, 16.81], [-1.44, 7.51, 18.26], [-5.78, 10.01, 18.26], [-4.33, 7.51, 18.26], [-2.88, 10.01, 18.26], [-2.89, 8.34, 19.71], [-7.22, 10.85, 19.71], [-5.78, 8.34, 19.71], [-4.33, 10.85, 19.71], [1.45, 9.18, 1.93], [4.34, 7.5, 4.28], [7.23, 5.84, 6.65], [1.54, 9.23, 9.08], [4.34, 7.58, 11.3], [2.9, 8.33, 13.94], [-1.44, 10.85, 13.86], [0.01, 8.35, 13.91], [1.43, 10.86, 13.94], [4.34, 7.5, 15.39], [-0.0, 10.01, 15.37], [1.44, 7.5, 15.37], [2.9, 10.02, 15.36], [2.89, 8.34, 16.81], [-1.44, 10.85, 16.81], [0.0, 8.35, 16.81], [1.45, 10.85, 16.81], [4.34, 7.51, 18.26], [0.0, 10.01, 18.26], [1.45, 7.51, 18.26], [2.9, 10.02, 18.26], [2.89, 8.35, 19.71], [-1.44, 10.85, 19.71], [0.0, 8.35, 19.71], [1.45, 10.85, 19.71], [2.87, 1.68, 1.96], [1.45, 4.15, 1.95], [0.02, 1.68, 1.95], [-2.9, 5.01, 4.31], [-1.44, 2.51, 4.3], [0.0, 5.0, 4.3], [0.02, 3.33, 6.69], [1.41, 0.79, 6.58], [2.91, 3.4, 6.58], [2.51, 1.89, 8.7], [1.37, 4.25, 9.06], [-0.1, 1.7, 9.06], [-2.63, 4.86, 11.74], [-1.4, 2.49, 11.57], [0.04, 4.97, 11.57], [-0.02, 6.69, 1.95], [-1.44, 9.15, 1.95], [-2.87, 6.69, 1.96], [-5.77, 10.02, 4.3], [-4.33, 7.5, 4.31], [-2.89, 10.02, 4.3], [-2.91, 8.4, 6.58], [-1.4, 5.79, 6.58], [-0.01, 8.34, 6.69], [0.1, 6.7, 9.06], [-1.37, 9.25, 9.06], [-2.51, 6.89, 8.7], [-5.77, 10.06, 11.57], [-4.33, 7.81, 11.74], [-2.9, 10.06, 11.57], [5.76, 6.69, 1.95], [4.34, 9.15, 1.96], [2.91, 6.69, 1.95], [0.0, 10.01, 4.3], [1.44, 7.52, 4.3], [2.9, 10.02, 4.31], [2.83, 8.34, 6.58], [4.34, 5.86, 6.69], [5.84, 8.34, 6.58], [5.81, 6.58, 9.06], [4.34, 8.74, 8.7], [2.86, 6.57, 9.06], [-0.04, 9.98, 11.57], [1.4, 7.49, 11.57], [2.63, 9.86, 11.74], [4.34, 0.84, 10.06]], "top_of_the_easiest_route_A": [[1.45, 2.5, 25.11], [1.45, 2.5, 21.14], [-2.9, 5.01, 21.14], [-1.44, 2.5, 21.14], [0.01, 5.01, 21.14], [-0.0, 3.34, 22.6], [-4.33, 5.84, 22.64], [-2.89, 3.34, 22.6], [-1.44, 5.84, 22.6], [-1.44, 7.51, 25.11], [-1.44, 7.51, 21.14], [-5.78, 10.02, 21.14], [-4.33, 7.5, 21.14], [-2.88, 10.02, 21.14], [-2.89, 8.35, 22.6], [-7.22, 10.85, 22.64], [-5.78, 8.35, 22.6], [-4.33, 10.84, 22.6], [4.34, 7.51, 25.11], [4.34, 7.51, 21.14], [-0.0, 10.02, 21.14], [1.45, 7.5, 21.14], [2.9, 10.02, 21.14], [2.89, 8.35, 22.6], [-1.44, 10.85, 22.64], [0.0, 8.35, 22.6], [1.45, 10.84, 22.6], [-2.83, 4.97, 24.92], [-1.44, 2.57, 24.92], [-0.06, 4.97, 24.92], [-5.72, 9.98, 24.92], [-4.33, 7.58, 24.92], [-2.94, 9.98, 24.92], [0.06, 9.98, 24.92], [1.45, 7.58, 24.92], [2.84, 9.98, 24.92], [-1.44, 4.18, 1.93], [1.45, 2.51, 4.29], [4.34, 0.79, 6.72], [-1.56, 4.11, 9.06], [1.45, 2.5, 11.37], [0.0, 3.34, 13.92], [-4.33, 5.85, 13.86], [-2.9, 3.34, 13.93], [-1.44, 5.84, 13.92], [1.45, 2.5, 15.38], [-2.89, 5.01, 15.37], [-1.44, 2.5, 15.37], [0.0, 5.01, 15.38], [0.0, 3.34, 16.81], [-4.33, 5.84, 16.8], [-2.89, 3.34, 16.81], [-1.44, 5.84, 16.81], [1.45, 2.51, 18.26], [-2.89, 5.01, 18.26], [-1.44, 2.5, 18.26], [0.0, 5.01, 18.26], [0.0, 3.34, 19.71], [-4.33, 5.84, 19.71], [-2.89, 3.34, 19.71], [-1.44, 5.84, 19.71], [-4.33, 9.17, 1.93], [-1.44, 7.51, 4.29], [1.49, 5.87, 6.73], [-4.33, 9.32, 9.06], [-1.44, 7.51, 11.37], [-2.89, 8.35, 13.92], [-7.23, 10.84, 13.86], [-5.78, 8.35, 13.92], [-4.33, 10.86, 13.93], [-1.44, 7.51, 15.38], [-5.78, 10.01, 15.37], [-4.33, 7.51, 15.38], [-2.88, 10.01, 15.37], [-2.89, 8.35, 16.81], [-7.22, 10.85, 16.8], [-5.78, 8.35, 16.81], [-4.33, 10.85, 16.81], [-1.44, 7.51, 18.26], [-5.78, 10.02, 18.26], [-4.33, 7.51, 18.26], [-2.88, 10.01, 18.26], [-2.89, 8.35, 19.71], [-7.22, 10.85, 19.71], [-5.78, 8.35, 19.71], [-4.33, 10.85, 19.71], [1.44, 9.18, 1.93], [4.34, 7.51, 4.3], [7.18, 5.87, 6.73], [1.56, 9.11, 9.06], [4.34, 7.51, 11.25], [2.9, 8.34, 13.93], [-1.44, 10.84, 13.86], [0.0, 8.35, 13.92], [1.45, 10.85, 13.92], [4.34, 7.51, 15.39], [-0.0, 10.01, 15.38], [1.44, 7.51, 15.37], [2.9, 10.02, 15.37], [2.89, 8.35, 16.81], [-1.44, 10.85, 16.8], [0.0, 8.35, 16.81], [1.45, 10.85, 16.81], [4.34, 7.51, 18.26], [-0.0, 10.02, 18.26], [1.45, 7.51, 18.26], [2.89, 10.02, 18.26], [2.89, 8.35, 19.71], [-1.44, 10.85, 19.71], [0.0, 8.35, 19.71], [1.45, 10.85, 19.71], [2.87, 1.69, 1.96], [1.44, 4.15, 1.96], [0.03, 1.68, 1.95], [-2.89, 5.04, 4.28], [-1.42, 2.49, 4.28], [-0.01, 5.0, 4.34], [0.03, 3.35, 6.67], [1.42, 0.86, 6.67], [2.89, 3.31, 6.67], [2.88, 1.79, 9.02], [1.35, 4.09, 9.02], [0.12, 1.62, 9.02], [-2.83, 4.98, 11.65], [-1.43, 2.57, 11.66], [-0.02, 4.99, 11.56], [-0.02, 6.69, 1.95], [-1.44, 9.15, 1.96], [-2.87, 6.69, 1.95], [-5.8, 10.0, 4.28], [-4.33, 7.52, 4.34], [-2.86, 10.0, 4.28], [-2.88, 8.32, 6.67], [-1.42, 5.86, 6.67], [-0.03, 8.36, 6.67], [-0.12, 6.63, 9.02], [-1.34, 9.1, 9.02], [-2.87, 6.8, 9.02], [-5.73, 9.97, 11.65], [-4.33, 7.54, 11.56], [-2.94, 9.97, 11.65], [5.75, 6.69, 1.96], [4.34, 9.15, 1.96], [2.92, 6.69, 1.96], [0.01, 10.01, 4.34], [1.42, 7.49, 4.28], [2.89, 10.04, 4.28], [2.69, 8.46, 6.46], [4.34, 5.61, 6.46], [5.98, 8.46, 6.46], [6.25, 6.41, 9.46], [4.34, 7.5, 8.22], [2.42, 6.41, 9.46], [0.03, 10.0, 11.56], [1.44, 7.58, 11.65], [2.83, 9.99, 11.65], [4.34, -0.31, 9.45]]}, "run_times": ["search for forms and paths on the learned potential PET-MAD (157 atoms): 2,228 s on 16 vCPUs (AMD EPYC).", "r²SCAN relaxations of forms, paths and saddles in the DFT code, 12 runs (109 to 157 atoms): 128 to 5,678 s each on 8 vCPUs (AMD EPYC, Intel Xeon).", "search for forms and paths on the learned potential PET-MAD, 6 runs (109 to 157 atoms): 2 to 801 s each on 8 vCPUs (AMD EPYC, Intel Xeon).", "r²SCAN single point, with a search for lower electronic states, in the DFT code, 6 runs (157 atoms): 669 to 7,842 s each on 16 vCPUs (AMD EPYC, Intel Xeon).", "PBEsol stresses of the perfect crystal, for its lattice, in the DFT code (4 atoms): 5 s on 16 vCPUs (AMD EPYC).", "PBEsol single point, with a search for lower electronic states, in the DFT code, 2 runs (157 atoms): 477 to 525 s each on 16 vCPUs (Intel Xeon).", "RPBE stresses of the perfect crystal, for its lattice, in the DFT code (4 atoms): 5 s on 16 vCPUs (AMD EPYC).", "RPBE single point, with a search for lower electronic states, in the DFT code, 2 runs (157 atoms): 497 to 621 s each on 16 vCPUs (Intel Xeon).", "r²SCAN single point, with a search for lower electronic states, in the DFT code (156 atoms): 46 s on one H100.", "PBEsol single point, with a search for lower electronic states, in the DFT code (156 atoms): 24 s on one H200.", "RPBE single point, with a search for lower electronic states, in the DFT code (156 atoms): 33 s on one H100.", "r²SCAN single point, with a search for lower electronic states, in the DFT code, 4 runs (108 to 109 atoms): 394 to 553 s each on 8 vCPUs (AMD EPYC, Intel Xeon).", "PBEsol single point, with a search for lower electronic states, in the DFT code, 3 runs (108 to 109 atoms): 115 to 143 s each on 8 vCPUs (AMD EPYC).", "RPBE single point, with a search for lower electronic states, in the DFT code, 3 runs (108 to 109 atoms): 92 to 125 s each on 8 vCPUs (AMD EPYC, Intel Xeon)."]}